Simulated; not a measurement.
{"series": "The (110) films of Ag (fcc)", "what_changes": "the thickness", "about": "These values are gathered from the members' own records, and the series may have further members that aren't given here. A pair of members is compared in the methods that have both. The methods disagree on it if two put it in opposite orders, each by more than any stated margin, and it's otherwise too close to tell if one is within that margin. Signs are counted likewise. A percentage is null where the mean size is within the margin. Agreement between methods doesn't show that they're right.", "quantities": [{"quantity": "the ballistic conductance per area along [1-10], in 1/(fΩ m²)", "methods_and_checks": ["Plane-wave DFT in VASP, for perfect, free-standing cuts through the crystal, relaxed in r²SCAN in their shortest repeat, and scaled to each other method's lattice. PBEsol+SOC has spin–orbit coupling. Sizes are nominal. The ballistic conductance counts the open channels at 300 K, and isn't a resistivity. It hasn't been checked against measurements."], "members": [{"member": "0.44 nm, of Ag3", "r²SCAN": 0.988, "PBEsol": 1.02, "RPBE": 0.934, "PBEsol+SOC": 1.02}, {"member": "0.73 nm, of Ag5", "r²SCAN": 0.95, "PBEsol": 0.981, "RPBE": 0.897, "PBEsol+SOC": 0.981}, {"member": "1.16 nm, of Ag8", "r²SCAN": 0.951, "PBEsol": 0.98, "RPBE": 0.898, "PBEsol+SOC": 0.978}, {"member": "1.74 nm, of Ag12", "r²SCAN": 0.92, "PBEsol": 0.959, "RPBE": 0.865, "PBEsol+SOC": 0.959}, {"member": "3.05 nm, of Ag21", "r²SCAN": 0.918, "PBEsol": 0.929, "RPBE": 0.851, "PBEsol+SOC": 0.928}], "agreement": {"margin": 0.03, "all methods": {"on_each_member's_sign": {"agree": 5, "disagree": 0}, "on_each_pair's_order": {"agree": 6, "disagree": 0, "too_close_to_tell": 4}}, "PBEsol against r²SCAN": {"on_each_member's_sign": {"agree": 5, "disagree": 0}, "on_each_pair's_order": {"agree": 6, "disagree": 0, "too_close_to_tell": 4}, "mean_difference": 0.0284, "mean_absolute_difference_as_percent_of_the_mean_size": 3.0, "mean_absolute_difference_in_changes_between_members_as_percent_of_their_mean_size": 34.5}, "RPBE against r²SCAN": {"on_each_member's_sign": {"agree": 5, "disagree": 0}, "on_each_pair's_order": {"agree": 7, "disagree": 0, "too_close_to_tell": 3}, "mean_difference": -0.0564, "mean_absolute_difference_as_percent_of_the_mean_size": 6.0, "mean_absolute_difference_in_changes_between_members_as_percent_of_their_mean_size": 17.5}, "PBEsol+SOC against r²SCAN": {"on_each_member's_sign": {"agree": 5, "disagree": 0}, "on_each_pair's_order": {"agree": 6, "disagree": 0, "too_close_to_tell": 4}, "mean_difference": 0.0278, "mean_absolute_difference_as_percent_of_the_mean_size": 2.9, "mean_absolute_difference_in_changes_between_members_as_percent_of_their_mean_size": 36.8}}}, {"quantity": "the ballistic conductance per area along [001], in 1/(fΩ m²)", "methods_and_checks": ["Plane-wave DFT in VASP, for perfect, free-standing cuts through the crystal, relaxed in r²SCAN in their shortest repeat, and scaled to each other method's lattice. PBEsol+SOC has spin–orbit coupling. Sizes are nominal. The ballistic conductance counts the open channels at 300 K, and isn't a resistivity. It hasn't been checked against measurements."], "members": [{"member": "0.44 nm, of Ag3", "r²SCAN": 0.928, "PBEsol": 0.948, "RPBE": 0.871, "PBEsol+SOC": 0.944}, {"member": "0.73 nm, of Ag5", "r²SCAN": 0.799, "PBEsol": 0.816, "RPBE": 0.752, "PBEsol+SOC": 0.813}, {"member": "1.16 nm, of Ag8", "r²SCAN": 0.762, "PBEsol": 0.775, "RPBE": 0.711, "PBEsol+SOC": 0.769}, {"member": "1.74 nm, of Ag12", "r²SCAN": 0.776, "PBEsol": 0.775, "RPBE": 0.732, "PBEsol+SOC": 0.773}, {"member": "3.05 nm, of Ag21", "r²SCAN": 0.763, "PBEsol": 0.767, "RPBE": 0.706, "PBEsol+SOC": 0.765}], "agreement": {"margin": 0.03, "all methods": {"on_each_member's_sign": {"agree": 5, "disagree": 0}, "on_each_pair's_order": {"agree": 6, "disagree": 0, "too_close_to_tell": 4}}, "PBEsol against r²SCAN": {"on_each_member's_sign": {"agree": 5, "disagree": 0}, "on_each_pair's_order": {"agree": 6, "disagree": 0, "too_close_to_tell": 4}, "mean_difference": 0.0106, "mean_absolute_difference_as_percent_of_the_mean_size": 1.4, "mean_absolute_difference_in_changes_between_members_as_percent_of_their_mean_size": 14.9}, "RPBE against r²SCAN": {"on_each_member's_sign": {"agree": 5, "disagree": 0}, "on_each_pair's_order": {"agree": 6, "disagree": 0, "too_close_to_tell": 4}, "mean_difference": -0.0512, "mean_absolute_difference_as_percent_of_the_mean_size": 6.4, "mean_absolute_difference_in_changes_between_members_as_percent_of_their_mean_size": 9.8}, "PBEsol+SOC against r²SCAN": {"on_each_member's_sign": {"agree": 5, "disagree": 0}, "on_each_pair's_order": {"agree": 6, "disagree": 0, "too_close_to_tell": 4}, "mean_difference": 0.0072, "mean_absolute_difference_as_percent_of_the_mean_size": 1.0, "mean_absolute_difference_in_changes_between_members_as_percent_of_their_mean_size": 13.6}}}, {"quantity": "the excess energy over the bulk and any surplus element, for the nominal surface, as a mean of both faces, in J/m²", "methods_and_checks": ["Plane-wave DFT in VASP, for perfect, free-standing cuts through the crystal, relaxed in r²SCAN in their shortest repeat, and scaled to each other method's lattice. PBEsol+SOC has spin–orbit coupling. Sizes are nominal. The ballistic conductance counts the open channels at 300 K, and isn't a resistivity. It hasn't been checked against measurements."], "members": [{"member": "0.44 nm, of Ag3", "r²SCAN": 1.08, "PBEsol": 1.19, "RPBE": 0.68}, {"member": "0.73 nm, of Ag5", "r²SCAN": 1.06, "PBEsol": 1.17, "RPBE": 0.66}, {"member": "1.16 nm, of Ag8", "r²SCAN": 1.07, "PBEsol": 1.19, "RPBE": 0.66}, {"member": "1.74 nm, of Ag12", "r²SCAN": 1.06, "PBEsol": 1.18, "RPBE": 0.66}, {"member": "3.05 nm, of Ag21", "r²SCAN": 1.06, "PBEsol": 1.18, "RPBE": 0.65}], "agreement": {"margin": 0.03, "all methods": {"on_each_member's_sign": {"agree": 5, "disagree": 0}, "on_each_pair's_order": {"agree": 0, "disagree": 0, "too_close_to_tell": 10}}, "PBEsol against r²SCAN": {"on_each_member's_sign": {"agree": 5, "disagree": 0}, "on_each_pair's_order": {"agree": 0, "disagree": 0, "too_close_to_tell": 10}, "mean_difference": 0.116, "mean_absolute_difference_as_percent_of_the_mean_size": 10.9, "mean_absolute_difference_in_changes_between_members_as_percent_of_their_mean_size": null}, "RPBE against r²SCAN": {"on_each_member's_sign": {"agree": 5, "disagree": 0}, "on_each_pair's_order": {"agree": 0, "disagree": 0, "too_close_to_tell": 10}, "mean_difference": -0.404, "mean_absolute_difference_as_percent_of_the_mean_size": 37.9, "mean_absolute_difference_in_changes_between_members_as_percent_of_their_mean_size": null}}}]}